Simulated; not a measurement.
{"reaction": "AlCl3 + HCOOH → Al(HCOO)Cl2 + HCl", "what": "Protolysis in the gas: the HCOO of HCOOH takes the place of Cl on Al, and that leaves with its H.", "abbreviations": {"HCOO": "formate"}, "about": "One reaction of two uncharged molecules in the gas. The first is a precursor for atomic layer or chemical vapour deposition, a fragment of one or the product of its earlier exchanges, and the other a co-reactant, etchant, by-product or radical that it may meet. Such reactions run where doses overlap, and are only analogues of those on a surface. The reaction was listed by rule, so the same pair may react faster in another way, and its molecules may never have been made. Each is taken as a monomer, though some, such as BH3 and many of Al's, dimerise. Formulas show which atoms are joined, and no multiple bonds.", "method": {"program": "PySCF 2.15.1, in Gaussian basis sets with density fitting. Elements beyond Kr have scalar-relativistic core potentials, and lighter ones no relativity.", "search": "The learned potential OrbMol-v2 searched each molecule's shapes, conformers and spins. It sought the path from random guesses with the bonds half made, and by drawing the free molecules together, and followed each saddle down on both sides. Isomers of one complex are taken to interconvert freely.", "structures": "The lowest few forms of each molecule and the lowest path's saddles were relaxed in ωB97X-D3(BJ), in def2-TZVP with def2-SVP on C and H. So were that path's intermediates, and the reactants' complex and the deepest one where the potential binds them by over 34 kJ/mol, in one whole spin. That functional also gave the harmonic vibrations (by finite differences), the dipoles, the Mayer bond orders and the Hirshfeld charges, whose free atoms are spherical, spin-restricted Hartree–Fock ones.", "energies": "Single points on those structures in def2-TZVPD, with no counterpoise correction. ωB97M-V is the main method, and each molecule has the spin that is lowest in it. Open shells are unrestricted, and so is a singlet saddle, pair's complex or molecule with a partly filled d shell, where ωB97X-D3(BJ) finds that lower. Those states were tested for stability only in that functional, from which the others start. The d⁰ molecules of Cr, Ru and Os were tested too, unless a doubt says otherwise, but are taken as open shells only where all four functionals prefer that by 8 kJ/mol or more, since exact exchange favours it. Other singlet molecules are restricted and untested. r²SCAN has no exact exchange, and usually puts barriers too low. Spin–orbit coupling is left out, but for the levels of free O, OH and halogen atoms, which are from separate first-order PBE0 runs in our DFT code.", "CCSD(T)": "On restricted Hartree–Fock orbitals with a frozen core, in def2-TZVPP, plus MP2's change on going to def2-QZVPP. It isn't extrapolated to a complete basis. Transition metals' outer s and p shells, and the d shells of Ga to Br and In to I, are correlated in these valence bases with no counterpoise correction, which overbinds their saddles and complexes (by up to 26 kJ/mol, or 39%, in a few tests in MP2).", "thermal_terms": "Ideal gases at 1 bar, of rigid rotors with unscaled harmonic vibrations, each in one conformer. The entropy of modes under about 100 cm⁻¹ is damped by Grimme's formula. All the methods share these terms.", "rates": "Transition-state theory from the free reactants over each saddle, with Eckart's tunnelling. That is in series with their meeting, as hard spheres 5 Å across, and with the products' parting, by detailed balance with such a meeting (or for a single product, with its falling apart at kT/h). They're forward rates, in the limit of high pressure, with any complex in a steady state. An error of 10 kJ/mol changes one eightfold at 300 °C. The shared entropies' error can be tenfold too, and isn't in the spread."}, "known_errors": ["Against measurements on small molecules, ωB97M-V missed three of our five marks. Its reaction enthalpies are off by 7 kJ/mol on average (8%) in 27 cases with no transition metal, which passed, and by 20 (24%) in 14 with one, which missed. Its 16 rates of abstraction are off threefold on average, which passed. Its 12 other rates are off twentyfold, and their changes between like cases by 106%, which missed. The worst are its only two of transition metals: Ti(NMe2)4 with NH3 is ten million times too slow, for no known reason, and Fe(CO)4 with H2, which changes spin, 20,000 times too fast. Its 20 activation energies are off by 7 kJ/mol (42%), which missed. In that order CCSD(T), which lacks that Ti case, is off by 6%, 16%, elevenfold, eightfold and 21%. Four more cases have no calculated rate. Nearly all the rates are of silanes and germanes, and none is of Mo, W, Ru, Rh or Ir, nor of an exchange between centres, a silylation, an addition to an oxo or a transfer of O.", "In 47 random cases with a rate, most of them small, a separate search from other random starts gave one over ten times higher in 1 (2%), by 300,000 times, and over ten times lower in 2.", "DFT refines only the potential's lowest saddle for a stage, unless that fails. "], "molecules": {"AlCl3": {"spin": "singlet", "reacting_bonds": ["Al–Cl 2.07 Å, order 1.27"], "charges_e": ["Al +0.54"], "dipole_D": 0.0, "symmetry_number": 6}, "HCOOH": {"spin": "singlet", "reacting_bonds": ["H–O 0.97 Å, order 0.95"], "dipole_D": 1.52, "symmetry_number": 1}, "Al(HCOO)Cl2": {"spin": "singlet", "reacting_bonds": ["Al–O 1.89 Å, order 0.66; summed over that group's 2 donor atoms, 1.33"], "charges_e": ["Al +0.53"], "dipole_D": 3.37, "symmetry_number": 2}, "HCl": {"spin": "singlet", "reacting_bonds": ["H–Cl 1.28 Å, order 0.99"], "dipole_D": 1.26, "symmetry_number": 1}}, "reaction_enthalpy_at_298_K_kJ_mol": {"ωB97M-V": -55.5, "PW6B95-D3(BJ)": -54.2, "PBE0-D3(BJ)": -49.8, "r²SCAN-D4": -55.6, "CCSD(T)": -57.6, "range": "7.8 kJ/mol, 14% of their mean size", "signs": "agree"}, "of_which_zero_point_kJ_mol": -9.4, "reaction_entropy_at_298_K_J_mol_K": -27.5, "ωB97M-V_reaction_free_energy_at_1_bar_kJ_mol": {"100 °C": -45.2, "200 °C": -42.6, "300 °C": -40.2, "400 °C": -37.9}, "paths": [{"whole_spin": "singlet", "tries": 192, "path": "The lowest found. A lower one may exist.", "stages": [{"saddle_between": "the reactants' complex and the products' complex, by descents in DFT", "imaginary_mode_cm-1": "149i", "enthalpy_over_the_free_reactants_at_298_K_kJ_mol": {"ωB97M-V": -32.0, "PW6B95-D3(BJ)": -29.9, "PBE0-D3(BJ)": -26.9, "r²SCAN-D4": -31.4, "CCSD(T)": -27.5, "range": "5.1 kJ/mol, 17% of their mean size", "signs": "agree"}, "of_which_zero_point_kJ_mol": -5.3, "entropy_at_298_K_J_mol_K": -154.5, "parting": ["Al–Cl 2.50 Å, order 0.43", "H–O 2.20 Å, order 0.00"], "forming": ["Al–O 1.81 Å, order 0.83; summed over that group's 2 donor atoms, 1.09", "H–Cl 1.29 Å, order 0.93"], "charge_on_the_first_reactants_atoms_e": 0.06, "structure_Å": "Al 0.00 0.00 0.00; Cl -2.26 0.30 1.02; Cl 0.73 1.66 1.06; Cl 0.54 -1.90 0.68; O 0.26 0.32 -1.77; C -0.74 -0.30 -2.31; H -0.77 -0.34 -3.41; O -1.59 -0.83 -1.60; H -2.81 -0.53 0.21"}], "lowest_complexes_found": [{"what": "the reactants' complex", "enthalpy_over_the_free_reactants_at_298_K_kJ_mol": {"ωB97M-V": -134.8, "PW6B95-D3(BJ)": -132.1, "PBE0-D3(BJ)": -137.3, "r²SCAN-D4": -140.0, "range": "7.9 kJ/mol, 6% of their mean size", "signs": "agree"}, "entropy_at_298_K_J_mol_K": -159.7, "parting": ["Al–Cl 2.16 Å, order 0.96", "H–O 1.01 Å, order 0.84"], "forming": ["Al–O 1.88 Å, order 0.61", "H–Cl 2.02 Å, order 0.18"], "charge_on_the_first_reactants_atoms_e": -0.25}]}], "rates": {"°C": [100, 200, 300, 400], "log10_rate_constant_cm3_per_molecule_and_s": {"ωB97M-V": [-10.1, -10.8, -11.3, -11.6], "PW6B95-D3(BJ)": [-10.4, -11.1, -11.5, -11.8], "PBE0-D3(BJ)": [-10.8, -11.4, -11.8, -12.0], "r²SCAN-D4": [-10.2, -10.9, -11.3, -11.6], "CCSD(T)": [-10.7, -11.3, -11.7, -11.9], "range": [0.7, 0.6, 0.5, 0.4]}, "ωB97M-V_log10_chance_per_collision": [-0.7, -1.5, -2.0, -2.3], "ωB97M-V_limited_at_300_°C_by": "a saddle", "ωB97M-V_tunnelling_factor_at_the_highest_saddle": [1.0, 1.0, 1.0, 1.0]}, "doubts": ["Some of these results are doubtful; see the notes after them."], "notes_on_the_results": {"doubts": ["Its highest saddle lies below the free reactants in electronic energy, where transition-state theory overstates the rate. No barrier was sought on the way into the complex before it."]}, "run_times": ["search over shapes, conformers and spins, with the learned potential OrbMol-v2, 4 runs (2 to 7 atoms): 10 to 28 s each on 4 vCPUs (AMD EPYC).", "ωB97X-D3(BJ) relaxations and vibrations, and single points in four functionals, in PySCF, 3 runs (2 to 5 atoms): 8 to 68 s each on 4 vCPUs (AMD EPYC).", "ωB97X-D3(BJ) relaxations and vibrations, and single points in four functionals, in PySCF (7 atoms): 265 s on 8 vCPUs (AMD EPYC).", "search for a reaction's path, with the learned potential OrbMol-v2, 2 runs (9 atoms): 228 to 332 s each on 16 vCPUs (AMD EPYC, Intel Xeon).", "ωB97X-D3(BJ) saddle search and vibrations, and single points in four functionals, in PySCF (9 atoms): 1,362 s on 8 vCPUs (AMD EPYC).", "ωB97X-D3(BJ) relaxation of a complex, its vibrations, and single points in four functionals, in PySCF (9 atoms): 322 s on 8 vCPUs (AMD EPYC).", "CCSD(T) in a triple-zeta basis, and MP2 in that and a quadruple-zeta one, in PySCF (9 atoms): 788 s on 16 vCPUs (AMD EPYC).", "CCSD(T) in a triple-zeta basis, and MP2 in that and a quadruple-zeta one, in PySCF, 3 runs (2 to 5 atoms): 4 to 81 s each on 4 vCPUs (AMD EPYC).", "CCSD(T) in a triple-zeta basis, and MP2 in that and a quadruple-zeta one, in PySCF (7 atoms): 230 s on 8 vCPUs (AMD EPYC)."]}